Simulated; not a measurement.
{"series": "Adsorption of ammonia and the primary amines, RNH2, on amorphous Al₂O₃ with 7.2 OH per nm²", "what_changes": "the group R", "about": "These values are gathered from the members' own records, and the series may have further members that aren't given here. A pair of members is compared in the methods that have both. The methods disagree on it if two put it in opposite orders, each by more than any stated margin, and it's otherwise too close to tell if one is within that margin. Signs are counted likewise. A percentage is null where the mean size is within the margin. Agreement between methods doesn't show that they're right.", "quantities": [{"quantity": "adsorption energy, in eV", "methods_and_checks": ["Plane-wave PAW DFT, with one adsorbate in a periodic slab's cell. A learned potential proposed the poses, r²SCAN+rVV10 relaxed the best, and the other functionals took its lowest structure, which they relaxed again on metals and left as it was elsewhere, so another form may be lower in them. Each value is for the lowest structure found in which the adsorbate stays whole, counted from the clean slab and the free adsorbate, and is negative for binding. A member that reacted in every start, or in effect in its lowest structure, is missing. Reactions weren't searched for and no barrier was calculated, so a member with no remark on a lower product may be only metastable too. Members can also differ in their cell, as each one's coverage shows, and unlike surfaces in their slab's thickness and in how fully they're ended."], "members": [{"member": "NH3", "note": "0.9 per nm²; N bonded to the surface's Al at 2.04 Å; counted from a metastable form of the clean slab; its class is unchecked against measurements", "r²SCAN+rVV10": -1.23, "rev-vdW-DF2": -1.14, "RPBE-D3": -1.1, "HSE06-D3": -1.18, "ωB97M-V": -1.22}, {"member": "MeNH2", "note": "0.9 per nm²; N bonded to the surface's Al at 2.03 Å; counted from a metastable form of the clean slab; its class is unchecked against measurements", "r²SCAN+rVV10": -1.44, "rev-vdW-DF2": -1.33, "RPBE-D3": -1.31, "HSE06-D3": -1.39, "ωB97M-V": -1.45}, {"member": "EtNH2", "note": "0.9 per nm²; N bonded to the surface's Al at 2.03 Å; counted from a metastable form of the clean slab; its class is unchecked against measurements", "r²SCAN+rVV10": -1.48, "rev-vdW-DF2": -1.37, "RPBE-D3": -1.37, "HSE06-D3": -1.44, "ωB97M-V": -1.49}, {"member": "BuNH2", "note": "0.9 per nm²; N bonded to the surface's Al at 2.06 Å; counted from a metastable form of the clean slab; its class is unchecked against measurements", "r²SCAN+rVV10": -1.68, "rev-vdW-DF2": -1.57, "RPBE-D3": -1.61, "HSE06-D3": -1.69, "ωB97M-V": -1.74}, {"member": "tBuNH2", "note": "0.9 per nm²; N bonded to the surface's Al at 2.07 Å; counted from a metastable form of the clean slab; its class is unchecked against measurements", "r²SCAN+rVV10": -1.47, "rev-vdW-DF2": -1.34, "RPBE-D3": -1.38, "HSE06-D3": -1.46, "ωB97M-V": -1.52}, {"member": "aniline", "note": "0.9 per nm²; N bonded to the surface's Al at 2.11 Å; counted from a metastable form of the clean slab; its class is unchecked against measurements", "r²SCAN+rVV10": -1.44, "rev-vdW-DF2": -1.32, "RPBE-D3": -1.39, "HSE06-D3": -1.51, "ωB97M-V": -1.54}], "agreement": {"margin": 0.05, "all methods": {"on_each_member's_sign": {"agree": 6, "disagree": 0}, "on_each_pair's_order": {"agree": 9, "disagree": 0, "too_close_to_tell": 6}}, "rev-vdW-DF2 against r²SCAN+rVV10": {"on_each_member's_sign": {"agree": 6, "disagree": 0}, "on_each_pair's_order": {"agree": 9, "disagree": 0, "too_close_to_tell": 6}, "mean_difference": 0.112, "mean_absolute_difference_as_percent_of_the_mean_size": 7.7, "mean_absolute_difference_in_changes_between_members_as_percent_of_their_mean_size": 9.6}, "RPBE-D3 against r²SCAN+rVV10": {"on_each_member's_sign": {"agree": 6, "disagree": 0}, "on_each_pair's_order": {"agree": 9, "disagree": 0, "too_close_to_tell": 6}, "mean_difference": 0.0967, "mean_absolute_difference_as_percent_of_the_mean_size": 6.6, "mean_absolute_difference_in_changes_between_members_as_percent_of_their_mean_size": 25.0}, "HSE06-D3 against r²SCAN+rVV10": {"on_each_member's_sign": {"agree": 6, "disagree": 0}, "on_each_pair's_order": {"agree": 9, "disagree": 0, "too_close_to_tell": 6}, "mean_difference": 0.0117, "mean_absolute_difference_as_percent_of_the_mean_size": 2.6, "mean_absolute_difference_in_changes_between_members_as_percent_of_their_mean_size": 33.8}, "ωB97M-V against r²SCAN+rVV10": {"on_each_member's_sign": {"agree": 6, "disagree": 0}, "on_each_pair's_order": {"agree": 9, "disagree": 0, "too_close_to_tell": 6}, "mean_difference": -0.0367, "mean_absolute_difference_as_percent_of_the_mean_size": 2.7, "mean_absolute_difference_in_changes_between_members_as_percent_of_their_mean_size": 30.8}}}]}